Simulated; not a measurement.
{"series": "Interstitials diffusing along the metastable form of the Σ5 (310)[001] symmetric tilt boundary of CuAl2 (θ phase)", "what_changes": "the moving element", "about": "These values are gathered from the members' own records, and the series may have further members that aren't given here. A pair of members is compared in the methods that have both. The methods disagree on it if two put it in opposite orders, each by more than any stated margin, and it's otherwise too close to tell if one is within that margin. Signs are counted likewise. A percentage is null where the mean size is within the margin. Agreement between methods doesn't show that they're right.", "quantities": [{"quantity": "migration barrier in the easiest direction, in eV", "methods_and_checks": ["r²SCAN forms and saddles in the DFT code, from a learned potential's search, with the other methods as single points on those structures, scaled to their own lattices. They're at 0 K, with one defect in a small periodic cell. Each migration barrier counts from the lowest state in its own cell, so a boundary that binds the mover can have a higher one than the crystal and still carry more. A migration barrier leaves out the cost of forming the defect. Antisites weren't sought beside a guest, while one of the host's own defects stands for any small group that was found with that atom less or more. Too few measurements could be compared to pass or fail our migration barriers in conducting compounds. The mean error of r²SCAN was 1.56 eV for 3 loosely measured activation energies of guests in films of TiN (205% of their size, with all of ours too high). Such measurements disagree widely, and a film may have open gaps between its grains."], "members": [{"member": "O as an interstitial", "note": "For O as an interstitial, at the boundary: in this narrow cell it can travel through its periodic image, by a closed row of displaced atoms or by leaving a part of itself behind, which is no lone defect's route. Such forms, and the hops whose proposed paths do so, were set aside. For O as an interstitial, at the boundary: at its highest point along [001] the two sides have sheared by 0.4 Å, which one defect couldn't do to a wide boundary, so that barrier may depend on the cell's width. For O as an interstitial, at the boundary: the host can rebuild around it into a structure that is 0.21 eV lower in r²SCAN, at the relaxations' settings. That was set aside, so its forms here are only metastable, and a route through rebuilt ones might have a lower top.", "r²SCAN": 0.7, "PBEsol": 0.39, "RPBE": 0.41}, {"member": "the Al interstitial", "note": "At the boundary its lowest form is Al on Cu and what that has displaced, which in r²SCAN is 0.04 eV under the lowest listed one with no antisite. In the perfect crystal its lowest form is Al on Cu and what that has displaced, which in r²SCAN is 0.69 eV under the lowest listed one with no antisite. For the Al interstitial, at the boundary: the host can rebuild around it into a structure that is 0.40 eV lower in r²SCAN, at the relaxations' settings. That was set aside, so its forms here are only metastable, and a route through rebuilt ones might have a lower top. For the Al interstitial, at the boundary: its lowest form has an atom on another element's site, and might come apart.", "r²SCAN": 0.5, "PBEsol": 0.66, "RPBE": 0.5}, {"member": "the Cu interstitial", "note": "For the Cu interstitial, at the boundary: the host can rebuild around it into a structure that is 0.31 eV lower in r²SCAN, at the relaxations' settings. That was set aside, so its forms here are only metastable, and a route through rebuilt ones might have a lower top.", "r²SCAN": 0.16, "PBEsol": 0.15, "RPBE": 0.12}], "agreement": {"margin": 0.05, "all methods": {"on_each_member's_sign": {"agree": 3, "disagree": 0}, "on_each_pair's_order": {"agree": 2, "disagree": 1}}, "PBEsol against r²SCAN": {"on_each_member's_sign": {"agree": 3, "disagree": 0}, "on_each_pair's_order": {"agree": 2, "disagree": 1}, "mean_difference": -0.0533, "mean_absolute_difference_as_percent_of_the_mean_size": 35.3, "mean_absolute_difference_in_changes_between_members_as_percent_of_their_mean_size": 87.0}, "RPBE against r²SCAN": {"on_each_member's_sign": {"agree": 3, "disagree": 0}, "on_each_pair's_order": {"agree": 2, "disagree": 1}, "mean_difference": -0.11, "mean_absolute_difference_as_percent_of_the_mean_size": 24.3, "mean_absolute_difference_in_changes_between_members_as_percent_of_their_mean_size": 53.7}}}, {"quantity": "segregation energy of the lowest state, in eV (negative where it's bound)", "methods_and_checks": ["r²SCAN forms and saddles in the DFT code, from a learned potential's search, with the other methods as single points on those structures, scaled to their own lattices. They're at 0 K, with one defect in a small periodic cell. Each migration barrier counts from the lowest state in its own cell, so a boundary that binds the mover can have a higher one than the crystal and still carry more. A migration barrier leaves out the cost of forming the defect. Antisites weren't sought beside a guest, while one of the host's own defects stands for any small group that was found with that atom less or more. Too few measurements could be compared to pass or fail our migration barriers in conducting compounds. The mean error of r²SCAN was 1.56 eV for 3 loosely measured activation energies of guests in films of TiN (205% of their size, with all of ours too high). Such measurements disagree widely, and a film may have open gaps between its grains."], "members": [{"member": "O as an interstitial", "note": "For O as an interstitial, at the boundary: in this narrow cell it can travel through its periodic image, by a closed row of displaced atoms or by leaving a part of itself behind, which is no lone defect's route. Such forms, and the hops whose proposed paths do so, were set aside. For O as an interstitial, at the boundary: at its highest point along [001] the two sides have sheared by 0.4 Å, which one defect couldn't do to a wide boundary, so that barrier may depend on the cell's width. For O as an interstitial, at the boundary: the host can rebuild around it into a structure that is 0.21 eV lower in r²SCAN, at the relaxations' settings. That was set aside, so its forms here are only metastable, and a route through rebuilt ones might have a lower top.", "r²SCAN": -0.32, "PBEsol": -0.26, "RPBE": -0.26}, {"member": "the Al interstitial", "note": "At the boundary its lowest form is Al on Cu and what that has displaced, which in r²SCAN is 0.04 eV under the lowest listed one with no antisite. In the perfect crystal its lowest form is Al on Cu and what that has displaced, which in r²SCAN is 0.69 eV under the lowest listed one with no antisite. For the Al interstitial, at the boundary: the host can rebuild around it into a structure that is 0.40 eV lower in r²SCAN, at the relaxations' settings. That was set aside, so its forms here are only metastable, and a route through rebuilt ones might have a lower top. For the Al interstitial, at the boundary: its lowest form has an atom on another element's site, and might come apart. For the Al interstitial, in the perfect crystal: its lowest form has an atom on another element's site, and might come apart.", "r²SCAN": -1.33, "PBEsol": -1.39, "RPBE": -1.15}, {"member": "the Cu interstitial", "note": "For the Cu interstitial, at the boundary: the host can rebuild around it into a structure that is 0.31 eV lower in r²SCAN, at the relaxations' settings. That was set aside, so its forms here are only metastable, and a route through rebuilt ones might have a lower top.", "r²SCAN": -1.27, "PBEsol": -1.2, "RPBE": -1.03}], "agreement": {"margin": 0.05, "all methods": {"on_each_member's_sign": {"agree": 3, "disagree": 0}, "on_each_pair's_order": {"agree": 3, "disagree": 0}}, "PBEsol against r²SCAN": {"on_each_member's_sign": {"agree": 3, "disagree": 0}, "on_each_pair's_order": {"agree": 3, "disagree": 0}, "mean_difference": 0.0233, "mean_absolute_difference_as_percent_of_the_mean_size": 6.5, "mean_absolute_difference_in_changes_between_members_as_percent_of_their_mean_size": 12.9}, "RPBE against r²SCAN": {"on_each_member's_sign": {"agree": 3, "disagree": 0}, "on_each_pair's_order": {"agree": 3, "disagree": 0}, "mean_difference": 0.16, "mean_absolute_difference_as_percent_of_the_mean_size": 16.4, "mean_absolute_difference_in_changes_between_members_as_percent_of_their_mean_size": 17.8}}}, {"quantity": "migration barrier in the easiest direction less the perfect crystal's, in eV", "methods_and_checks": ["r²SCAN forms and saddles in the DFT code, from a learned potential's search, with the other methods as single points on those structures, scaled to their own lattices. They're at 0 K, with one defect in a small periodic cell. Each migration barrier counts from the lowest state in its own cell, so a boundary that binds the mover can have a higher one than the crystal and still carry more. A migration barrier leaves out the cost of forming the defect. Antisites weren't sought beside a guest, while one of the host's own defects stands for any small group that was found with that atom less or more. Too few measurements could be compared to pass or fail our migration barriers in conducting compounds. The mean error of r²SCAN was 1.56 eV for 3 loosely measured activation energies of guests in films of TiN (205% of their size, with all of ours too high). Such measurements disagree widely, and a film may have open gaps between its grains."], "members": [{"member": "O as an interstitial", "note": "For O as an interstitial, at the boundary: in this narrow cell it can travel through its periodic image, by a closed row of displaced atoms or by leaving a part of itself behind, which is no lone defect's route. Such forms, and the hops whose proposed paths do so, were set aside. For O as an interstitial, at the boundary: at its highest point along [001] the two sides have sheared by 0.4 Å, which one defect couldn't do to a wide boundary, so that barrier may depend on the cell's width. For O as an interstitial, at the boundary: the host can rebuild around it into a structure that is 0.21 eV lower in r²SCAN, at the relaxations' settings. That was set aside, so its forms here are only metastable, and a route through rebuilt ones might have a lower top.", "r²SCAN": -0.66, "PBEsol": -0.8, "RPBE": -0.66}, {"member": "the Al interstitial", "note": "At the boundary its lowest form is Al on Cu and what that has displaced, which in r²SCAN is 0.04 eV under the lowest listed one with no antisite. In the perfect crystal its lowest form is Al on Cu and what that has displaced, which in r²SCAN is 0.69 eV under the lowest listed one with no antisite. For the Al interstitial, at the boundary: the host can rebuild around it into a structure that is 0.40 eV lower in r²SCAN, at the relaxations' settings. That was set aside, so its forms here are only metastable, and a route through rebuilt ones might have a lower top. For the Al interstitial, at the boundary: its lowest form has an atom on another element's site, and might come apart. For the Al interstitial, in the perfect crystal: its lowest form has an atom on another element's site, and might come apart.", "r²SCAN": -0.39, "PBEsol": -0.22, "RPBE": -0.22}, {"member": "the Cu interstitial", "note": "For the Cu interstitial, at the boundary: the host can rebuild around it into a structure that is 0.31 eV lower in r²SCAN, at the relaxations' settings. That was set aside, so its forms here are only metastable, and a route through rebuilt ones might have a lower top.", "r²SCAN": -0.58, "PBEsol": -0.53, "RPBE": -0.48}], "agreement": {"margin": 0.05, "all methods": {"on_each_member's_sign": {"agree": 3, "disagree": 0}, "on_each_pair's_order": {"agree": 3, "disagree": 0}}, "PBEsol against r²SCAN": {"on_each_member's_sign": {"agree": 3, "disagree": 0}, "on_each_pair's_order": {"agree": 3, "disagree": 0}, "mean_difference": 0.0267, "mean_absolute_difference_as_percent_of_the_mean_size": 22.1, "mean_absolute_difference_in_changes_between_members_as_percent_of_their_mean_size": 114.8}, "RPBE against r²SCAN": {"on_each_member's_sign": {"agree": 3, "disagree": 0}, "on_each_pair's_order": {"agree": 3, "disagree": 0}, "mean_difference": 0.09, "mean_absolute_difference_as_percent_of_the_mean_size": 16.6, "mean_absolute_difference_in_changes_between_members_as_percent_of_their_mean_size": 63.0}}}, {"quantity": "activation energy of that mover's dilute flux in the easiest direction less the perfect crystal's, in eV (with the segregation energy counted)", "methods_and_checks": ["r²SCAN forms and saddles in the DFT code, from a learned potential's search, with the other methods as single points on those structures, scaled to their own lattices. They're at 0 K, with one defect in a small periodic cell. Each migration barrier counts from the lowest state in its own cell, so a boundary that binds the mover can have a higher one than the crystal and still carry more. A migration barrier leaves out the cost of forming the defect. Antisites weren't sought beside a guest, while one of the host's own defects stands for any small group that was found with that atom less or more. Too few measurements could be compared to pass or fail our migration barriers in conducting compounds. The mean error of r²SCAN was 1.56 eV for 3 loosely measured activation energies of guests in films of TiN (205% of their size, with all of ours too high). Such measurements disagree widely, and a film may have open gaps between its grains."], "members": [{"member": "O as an interstitial", "note": "For O as an interstitial, at the boundary: in this narrow cell it can travel through its periodic image, by a closed row of displaced atoms or by leaving a part of itself behind, which is no lone defect's route. Such forms, and the hops whose proposed paths do so, were set aside. For O as an interstitial, at the boundary: at its highest point along [001] the two sides have sheared by 0.4 Å, which one defect couldn't do to a wide boundary, so that barrier may depend on the cell's width. For O as an interstitial, at the boundary: the host can rebuild around it into a structure that is 0.21 eV lower in r²SCAN, at the relaxations' settings. That was set aside, so its forms here are only metastable, and a route through rebuilt ones might have a lower top.", "r²SCAN": -0.98, "PBEsol": -1.06, "RPBE": -0.92}, {"member": "the Al interstitial", "note": "At the boundary its lowest form is Al on Cu and what that has displaced, which in r²SCAN is 0.04 eV under the lowest listed one with no antisite. In the perfect crystal its lowest form is Al on Cu and what that has displaced, which in r²SCAN is 0.69 eV under the lowest listed one with no antisite. For the Al interstitial, at the boundary: the host can rebuild around it into a structure that is 0.40 eV lower in r²SCAN, at the relaxations' settings. That was set aside, so its forms here are only metastable, and a route through rebuilt ones might have a lower top. For the Al interstitial, at the boundary: its lowest form has an atom on another element's site, and might come apart. For the Al interstitial, in the perfect crystal: its lowest form has an atom on another element's site, and might come apart.", "r²SCAN": -1.72, "PBEsol": -1.61, "RPBE": -1.37}, {"member": "the Cu interstitial", "note": "For the Cu interstitial, at the boundary: the host can rebuild around it into a structure that is 0.31 eV lower in r²SCAN, at the relaxations' settings. That was set aside, so its forms here are only metastable, and a route through rebuilt ones might have a lower top.", "r²SCAN": -1.85, "PBEsol": -1.73, "RPBE": -1.51}], "agreement": {"margin": 0.05, "all methods": {"on_each_member's_sign": {"agree": 3, "disagree": 0}, "on_each_pair's_order": {"agree": 3, "disagree": 0}}, "PBEsol against r²SCAN": {"on_each_member's_sign": {"agree": 3, "disagree": 0}, "on_each_pair's_order": {"agree": 3, "disagree": 0}, "mean_difference": 0.05, "mean_absolute_difference_as_percent_of_the_mean_size": 6.8, "mean_absolute_difference_in_changes_between_members_as_percent_of_their_mean_size": 23.0}, "RPBE against r²SCAN": {"on_each_member's_sign": {"agree": 3, "disagree": 0}, "on_each_pair's_order": {"agree": 3, "disagree": 0}, "mean_difference": 0.25, "mean_absolute_difference_as_percent_of_the_mean_size": 16.5, "mean_absolute_difference_in_changes_between_members_as_percent_of_their_mean_size": 33.3}}}]}